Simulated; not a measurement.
{"property": "how strain changes a hop's barrier", "host": "zinc-blende GaAs", "formula": "GaAs", "defect": "an interstitial Au", "symbol": "Au_i", "charges": [1], "method": "Plane-wave PAW DFT, as the runs below name it.", "no_result": "The saddle search stopped at step 4 on a point that it couldn't confirm as either a saddle or a minimum.", "run_times": ["r²SCAN relaxation and search for lower states of the perfect supercell, in the DFT code (256 atoms): 281 s on 32 vCPUs (AMD EPYC).", "r²SCAN relaxation and search for lower states, in the DFT code (257 atoms): 966 s on 32 vCPUs (AMD EPYC 9755).", "r²SCAN relaxations and searches for lower states under strain of the perfect supercell, in the DFT code, 4 runs (256 atoms): 476 to 838 s each on 32 vCPUs (AMD EPYC).", "r²SCAN relaxations and searches for lower states under strain, in the DFT code (257 atoms): 5,651 s on 32 vCPUs (AMD EPYC 9755).", "r²SCAN saddle search and search for lower states, in the DFT code, 2 runs: 1,314 to 1,393 s each on 32 vCPUs (AMD EPYC 9755, Intel Xeon)."]}